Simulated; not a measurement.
{"property": "nucleation of a metal on a surface: a small cluster, flat against heaped", "metal": "Au", "atoms": 6, "substrate": "α-cristobalite SiO₂(101) with 2.4 OSiMe₃ and 2.4 OH per nm²", "series": ["Au clusters on α-cristobalite SiO₂(101) with 2.4 OSiMe₃ and 2.4 OH per nm², by the number of atoms", "Clusters of 6 atoms on α-cristobalite SiO₂(101) with 2.4 OSiMe₃ and 2.4 OH per nm², by the metal", "Clusters of 6 Au atoms, by the substrate"], "slab": "The slab was cut from the bulk crystal, with two sheets of tetrahedra. Its lowest layers are held at the bulk's places, and their cut bonds are capped with H. Its top was annealed with the learned potential PET-MAD-S 1.6, and r²SCAN+rVV10 then chose among several forms. SiMe₃ took the place of H in half of the silanols. Its cell has 160 atoms. The groups are crowded, and this is one of several ways to place them.", "method": "Plane-wave PAW DFT, with a dipole correction, a 2×2 k-mesh and 0.03 eV of Gaussian smearing, from which the energies are extrapolated to none. r²SCAN+rVV10 (cutoff 570 eV) chose the structures. PBEsol (510 eV) and rev-vdW-DF2 (510 eV) relaxed those again wherever they give a value, with no wider search. All are on r²SCAN+rVV10's lattice. HSE06+D3(BJ) (510 eV) gives single points on r²SCAN+rVV10's structures. In the DFT code each final energy had a search for lower electronic states with collinear spins, which doesn't try every magnetic order. There is no spin–orbit, zero-point or thermal term, and no vibrations were calculated. The free atom is in each method's lowest state, which needn't be the real atom's.", "search": "The learned potentials PET-MAD-S v1.6.0 and PET-OMat-S v1.0.0 (with D3) and a third one relaxed 658 random, grown and altered starts, some of them as deep as the lone adatom, and any that split or came within 4.3 Å of its periodic image was dropped. r²SCAN+rVV10 at 450 eV on a 1×1 k-mesh shifted off Γ began to relax 40 of their low structures, and went on with 16, of which 6 had the full settings. A potential also chose some of the relaxations' steps, but every structure here ends on DFT's own forces (at most 0.06 eV/Å, or 0.08 in the other relaxed methods). PBEsol's values for the flat cluster of 3 are from another structure, which another search had chosen, and which is 0.12 eV lower in that method.", "definitions": "A cluster is heaped if an atom sits on top of others, or stands over 1.2 Å above one and clearly further from the slab, so an upright one counts. Any other is called flat, and can be tilted, puckered or even three-dimensional. Either may be a saddle. One under which a bond of the slab has parted counts apart, as reacted. Reactions, alloying and defects weren't searched for. But for their difference, the energies are of the lower of flat and heaped, and a positive binding is a gain.", "known_errors": "This method missed our own marks against measurements. In r²SCAN+rVV10, dimers' binding on metals had a median error of 47% (0.09 eV; always guessing the measured median gives 34%), too strong in 6 of 14, with the right sign in 10 of 11 changes over 0.1 eV. Lone atoms' binding, nearly all on metals, had a median error of 26% (0.53 eV; always guessing the measured median gives 15%), too strong in 21 of 26, with the right sign in 48 of 62 changes over 0.1 eV. Whether the flat cluster of six is the lower gave the observed wetting in 50 of 59 pairs, and wrongly said 'wets' in 9 and 'does not wet' in 0, while guessing that metals alone are wetted gets 50. No nitride, silica or passivated face was among these. A search of twice the effort from another seed, on 25 random pairs of this sort, ended over 0.1 eV lower for 8 of 129 structures and as much higher for 1 (by at most 1.2 eV, or 11% of that one's binding against free atoms). It found 6 forms that the first hadn't, and missed 3. With a denser mesh (and a metal one layer thicker) or a wider sheet, the binding per atom of 12 clusters of four against free atoms moved by at most 0.09 eV (2%). Heaped less flat moved by at most 0.11 eV (10% of its mean size), but for one case whose new search missed the lowest heap, by 2.0 eV.", "doubts": ["Some of these results are doubtful; see the notes after them."], "note": "Its flat form's atoms differ in height by 1.5 Å, so that form isn't a level layer.", "energies_eV": {"heaped less flat, for the whole cluster (positive if flat is lower)": {"r²SCAN+rVV10": -0.4, "PBEsol": -0.63, "rev-vdW-DF2": -0.6, "HSE06+D3(BJ)": -0.52}, "binding per atom, against lone adatoms": {"r²SCAN+rVV10": 1.76, "PBEsol": 1.92, "rev-vdW-DF2": 1.71, "HSE06+D3(BJ)": 1.65}, "binding of the last atom, against a lone adatom": {"r²SCAN+rVV10": 2.94, "PBEsol": 3.11, "rev-vdW-DF2": 2.89}, "energy per atom over the bulk metal": {"r²SCAN+rVV10": 1.37, "PBEsol": 1.39, "rev-vdW-DF2": 1.21}, "binding per atom, against free atoms": {"r²SCAN+rVV10": 2.45, "PBEsol": 2.35, "rev-vdW-DF2": 2.16, "HSE06+D3(BJ)": 2.16}, "binding against two clusters, of 4 and 2 atoms": {"r²SCAN+rVV10": 1.49, "PBEsol": 1.37, "rev-vdW-DF2": 1.49, "HSE06+D3(BJ)": 1.48}, "binding against two clusters, of 3 and 3 atoms": {"r²SCAN+rVV10": 3.12, "PBEsol": 3.15, "rev-vdW-DF2": 3.18}}, "agreement_on_the_sign": {"heaped less flat, for the whole cluster (positive if flat is lower)": "all 4 methods agree", "binding per atom, against lone adatoms": "all 4 methods agree"}, "changes_of_form": ["Of the flat structures that r²SCAN+rVV10 followed, 13 became heaped. So the one that is given may be barely stable, or a saddle."], "structures_in_r²SCAN+rVV10": {"surface_cell_ang": [[12.86, 0.0], [-2.05, 12.69]], "flat": {"shape": "planar", "raised_atoms": 0, "distances_between_neighbours_ang": [2.57, 2.6, 2.6, 2.63, 2.63, 2.64, 2.72, 2.76, 2.82], "each_atom's_nearest_in_the_slab_ang": ["O 2.43", "H 2.53", "H 2.47, H 2.63", "O 2.65, H 2.90", "H 2.47", "H 2.39, H 2.74"], "heights_over_the_clean_slab's_highest_atom_but_H_ang": [-1.47, -1.33, -0.59, -2.07, -1.27, -0.61], "largest_move_of_a_slab_atom_but_H_ang": 3.67, "bader_charge_e": -0.02, "atoms'_Hirshfeld_moments_muB": [0.0, 0.0, 0.0, 0.0, 0.0, 0.0], "moment_of_the_cell_muB": 0.0, "highest_filled_and_lowest_empty_level_on_the_mesh_from_the_vacuum_eV": [-5.32, -3.15], "binding_within_the_cluster_lifted_off_and_frozen_eV": 12.75, "binding_of_that_frozen_cluster_to_the_slab_eV": 1.54, "distance_to_its_periodic_image_ang": 8.1, "atoms_from_its_middle_ang": ["Au 2.97 0.28 -0.25", "Au 0.93 -1.33 -0.10", "Au 0.69 1.28 0.63", "Au -1.29 -2.52 -0.85", "Au -1.60 -0.10 -0.05", "Au -1.69 2.41 0.61"], "nearest_slab_atoms_ang": ["H -2.54 3.10 -1.51", "O 4.77 1.45 -1.38", "H 0.17 0.51 -1.66", "H 0.98 3.70 1.62", "O -0.94 -5.09 -1.44", "H -1.75 4.99 -0.30", "H -2.59 4.97 1.28", "H 4.90 0.97 1.66", "H -0.40 4.80 1.52", "H 5.57 -0.84 -0.76", "H -3.37 -2.52 1.18", "H -4.53 1.90 0.04", "H 0.88 -4.18 0.72", "H 3.65 -2.06 -1.95", "H -3.49 4.65 -0.23", "C -2.68 5.23 0.22", "H -3.18 -4.47 0.57", "H -0.48 -3.89 1.79", "O 0.66 0.81 -2.44", "H 4.92 -2.08 0.31", "H -4.21 -1.01 1.40", "O -1.93 -3.99 -3.61", "Si -0.69 -4.83 -3.01", "H 4.33 2.62 1.49", "C 5.21 1.98 1.39", "Si -1.06 -5.65 0.13", "C 0.07 -4.67 1.26", "C 5.78 -1.43 0.13", "O -3.06 3.56 -2.19", "O 0.66 -3.95 -3.14", "H 5.89 -0.76 0.98", "O -3.08 -0.86 -3.14"]}, "heaped": {"shape": "planar", "raised_atoms": 3, "distances_between_neighbours_ang": [2.58, 2.58, 2.59, 2.6, 2.64, 2.64, 2.7, 2.73, 2.81], "each_atom's_nearest_in_the_slab_ang": ["O 2.36", "H 2.78, H 2.87, H 3.07", "H 2.18", "H 2.88, H 2.97", "H 3.55", "O 2.51, H 2.81"], "heights_over_the_clean_slab's_highest_atom_but_H_ang": [-1.74, 0.37, -1.78, 0.15, 2.29, -2.09], "largest_move_of_a_slab_atom_but_H_ang": 1.56, "bader_charge_e": -0.03, "atoms'_Hirshfeld_moments_muB": [0.0, 0.0, 0.0, 0.0, 0.0, 0.0], "moment_of_the_cell_muB": 0.0, "highest_filled_and_lowest_empty_level_on_the_mesh_from_the_vacuum_eV": [-5.38, -3.12], "binding_within_the_cluster_lifted_off_and_frozen_eV": 12.81, "binding_of_that_frozen_cluster_to_the_slab_eV": 1.88, "distance_to_its_periodic_image_ang": 8.1, "atoms_from_its_middle_ang": ["Au -1.61 2.20 -1.28", "Au -0.44 1.29 0.84", "Au -0.77 -0.30 -1.32", "Au 0.97 -1.13 0.62", "Au 1.04 0.33 2.76", "Au 0.81 -2.39 -1.62"], "nearest_slab_atoms_ang": ["H 0.92 0.69 -2.27", "O -2.48 3.72 -2.85", "O 0.90 -3.63 -3.80", "H -2.28 -1.80 0.02", "H 0.57 3.87 0.63", "H -4.05 0.90 -1.60", "H 0.08 -3.96 0.58", "H 2.10 1.27 -0.49", "H -3.08 4.40 -2.50", "H -2.98 4.72 -0.60", "O 1.40 0.95 -3.08", "H -2.99 -0.41 0.82", "H 1.74 -5.32 -1.79", "H -0.82 4.86 0.16", "O -1.75 1.87 -4.45", "C -3.21 -1.41 0.44", "O -0.65 -5.17 -2.29", "H 2.85 -4.65 -0.59", "O 2.01 -1.29 -4.41", "O -2.78 -0.52 -3.88", "Si -0.42 -4.60 -3.77", "H 2.56 2.69 0.42", "H 4.24 -0.50 0.17"]}}, "states_in_HSE06+D3(BJ)": {"flat": {"moment_of_the_cell_muB": 0.0, "highest_filled_and_lowest_empty_level_on_the_mesh_from_the_vacuum_eV": [-5.61, -2.76]}, "heaped": {"moment_of_the_cell_muB": 0.0, "highest_filled_and_lowest_empty_level_on_the_mesh_from_the_vacuum_eV": [-5.73, -2.71]}, "clean slab": {"band_edges_from_the_vacuum_on_a_2x2_mesh_through_Gamma_eV": [-7.51, -0.78]}, "D3's_part_of_heaped_less_flat_which_can_jump_with_coordination_eV": 0.38}, "lone_adatom": {"binding_against_the_free_atom_eV": {"r²SCAN+rVV10": 0.68, "PBEsol": 0.42, "rev-vdW-DF2": 0.46, "HSE06+D3(BJ)": 0.52}, "in_r²SCAN+rVV10": {"each_atom's_nearest_in_the_slab_ang": ["H 2.34, O 2.53"], "heights_over_the_clean_slab's_highest_atom_but_H_ang": [-1.78], "largest_move_of_a_slab_atom_but_H_ang": 0.55, "bader_charge_e": 0.01, "atoms'_Hirshfeld_moments_muB": [0.7], "moment_of_the_cell_muB": 1.0, "highest_filled_and_lowest_empty_level_on_the_mesh_from_the_vacuum_eV": [-5.14, -3.98]}}, "free_atom's_unpaired_electrons": {"r²SCAN+rVV10": 1.0, "PBEsol": 1.0, "rev-vdW-DF2": 1.0, "HSE06+D3(BJ)": 1.0}, "bulk_metal_cohesive_energy_eV": {"r²SCAN+rVV10": 3.82, "PBEsol": 3.73, "rev-vdW-DF2": 3.37}, "clean_slab_in_r²SCAN+rVV10": {"band_edges_from_the_vacuum_on_a_2x2_mesh_through_Gamma_eV": [-6.86, -0.93]}, "other_runs": "Those of the lone adatom, the clean slab and the other references are in this pair's record of two atoms, and each smaller cluster's in its own.", "notes_on_the_results": {"doubts": ["Under the lone adatom, a slab atom over 4.5 Å away moved by 0.4 Å, so its energy may include a change of the surface itself.", "The lone adatom lies 1.8 Å below the slab's highest atom but H, and so in the surface or a hollow of it.", "Under the flat cluster of 5, a slab atom over 4.5 Å away moved by 0.8 Å, so its energy may include a change of the surface itself.", "An atom of the flat cluster of 5 lies 2.1 Å below the slab's highest atom but H, and so in the surface or a hollow of it.", "Under the heaped cluster of 5, a slab atom over 4.5 Å away moved by 0.7 Å, so its energy may include a change of the surface itself.", "An atom of the heaped cluster of 5 lies 2.1 Å below the slab's highest atom but H, and so in the surface or a hollow of it.", "Under the flat cluster, a slab atom over 4.5 Å away moved by 3.4 Å, so its energy may include a change of the surface itself.", "An atom of the flat cluster lies 2.1 Å below the slab's highest atom but H, and so in the surface or a hollow of it.", "Under the heaped cluster, a slab atom over 4.5 Å away moved by 1.4 Å, so its energy may include a change of the surface itself.", "An atom of the heaped cluster lies 2.1 Å below the slab's highest atom but H, and so in the surface or a hollow of it.", "In r²SCAN+rVV10 the lone adatom has sunk into the surface, while 3 of the 6 atoms of the cluster that the energies use lie over 1.5 Å higher. So its bindings against lone adatoms include the cost of bringing those up, and don't say how atoms bind when they meet on top of the surface."]}, "run_times": ["relaxations with a learned potential, and not DFT, 4 runs (166 atoms): 3 to 52 s each on one shared H100.", "search for a cluster's structures on the learned potential PET-MAD-S v1.6.0 (166 atoms): 1,565 s on 8 vCPUs (AMD EPYC).", "search for a cluster's structures on the learned potential PET-OMat-S v1.0.0 (166 atoms): 2,400 s on 8 vCPUs (AMD EPYC).", "r²SCAN+rVV10 points of a first look at a cluster (first steps chosen on PET-MAD-S v1.6.0, corrected to them), in the DFT code, 13 runs (166 atoms): 24 to 43 s each on one H100.", "r²SCAN+rVV10 points of a first look at a cluster (first steps chosen on PET-OMat-S v1.0.0, corrected to them), in the DFT code, 20 runs (166 atoms): 18 to 30 s each on one H100.", "r²SCAN+rVV10 points of a first look at a cluster, in the DFT code, 6 runs (166 atoms): 13 to 20 s each on one H100.", "r²SCAN+rVV10 points that relax a cluster (first steps chosen on PET-OMat-S v1.0.0, corrected to them), in the DFT code, 8 runs (166 atoms): 40 to 79 s each on one H100.", "r²SCAN+rVV10 points that relax a cluster, in the DFT code, 3 runs (166 atoms): 14 to 16 s each on one H100.", "r²SCAN+rVV10 points that relax a cluster (first steps chosen on PET-MAD-S v1.6.0, corrected to them), in the DFT code, 5 runs (166 atoms): 16 to 27 s each on one H100.", "r²SCAN+rVV10 points that relax a cluster, with the search for lower states, in the DFT code (166 atoms): 44 s on one H100.", "r²SCAN+rVV10 points that relax a cluster, with the search for lower states (first steps chosen on PET-MAD-S v1.6.0, corrected to them), in the DFT code, 4 runs (166 atoms): 30 to 90 s each on one H100.", "search for a cluster's structures at the lone adatom's depth, on the learned potential PET-MAD-S v1.6.0, 3 runs (166 atoms): 610 to 933 s each on 16 vCPUs (AMD EPYC).", "search for a cluster's structures at the lone adatom's depth, on the learned potential PET-OMat-S v1.0.0, 3 runs (166 atoms): 533 to 602 s each on 16 vCPUs (AMD EPYC).", "r²SCAN+rVV10 points that relax a cluster, with the search for lower states (first steps chosen on PET-OMat-S v1.0.0, corrected to them), in the DFT code (166 atoms): 53 s on one H100.", "PBEsol points that relax a cluster, with the search for lower states (first steps chosen on PET-MAD-S v1.6.0, corrected to them), in the DFT code, 2 runs (166 atoms): 59 to 70 s each on one H100.", "rev-vdW-DF2 points that relax a cluster, with the search for lower states (first steps chosen on PET-MAD-S v1.6.0, corrected to them), in the DFT code, 2 runs (166 atoms): 31 to 57 s each on one H100.", "HSE06+D3(BJ) single point of a cluster on its slab, with the search for lower states, in the DFT code, 2 runs (166 atoms): 68 to 69 s each on one H100.", "r²SCAN+rVV10 single points of a cluster lifted off its slab, with the search for lower states, in the DFT code, 2 runs (6 atoms): 10 to 14 s each on one H100."]}